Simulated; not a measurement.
{"material": "P4₁2₁2 Ti₅Si₄(001) on F-43m ThNiSn(100)", "family": "metals on semiconductors and insulators", "design": {"substrate": "ThNiSn", "film": "Ti5Si4", "fit": 1}, "method": "One abrupt interface between two stoichiometric slabs in vacuum, at 0 K, with the film strained to the substrate. Indices are on the axes of each space group's standard setting. Each crystal was relaxed beforehand in r²SCAN+rVV10 in VASP. The learned potential PET-MAD ranked its faces and endings, and with D3 chose the arrangement, and but for magnetic metals and some other magnets set the film's thinning and inner displacements and each slab's far face, which DFT holds as they are. r²SCAN+rVV10 in our DFT code (PAW, 480 eV, dipole correction) relaxed up to 6 Å on each side of the interface, and the same atoms of each slab alone, for up to three pairs of endings. The values are those of the pair with the highest work of separation less the cost of its two cuts, which is the potential's less what the bare slabs gain in DFT. Band edges are those of the unstrained bulk crystals in HSE06, plus any spin–orbit shift from r²SCAN in VASP, lined up by the atoms' potentials in each slab's middle, and followed to the interface along any field there.", "check_against_measurements": {"summary": "The barriers were compared with published measurements on 249 pairs, whatever face was measured and with a pair's two barriers related by its measured gap, and were 0.45 eV off for electrons and 0.53 for holes (root mean square), with the largest misses on wide gaps. Their differences between two substrates under one metal beat predicting none, though for electrons only narrowly without the gaps of over 5 eV, but those between two metals on one substrate didn't: they were 0.44 eV off against 0.38, though 70% of those measured at 0.2 eV or more had the right sign. The works were compared with those of 62 pairs, mostly from liquid drops on ceramics or glass and then raised by 28% (the median by which the solid metals' calculated surface energies exceed their liquids' measured surface tensions), and were 0.76 J/m² too high on average, most of all on nitrides, SiC and diamond, and their differences were worse than predicting none (1.04 against 0.54 J/m²). The dipole is unchecked. Where two metals' barriers were calculated to differ by 0.65 eV or more, the measured difference was typically a third of that, so a ranking of metals is the calculation's, and may not hold in real contacts. The 25 electron barriers that were calculated at 0.6 eV or less, with 1.5 eV or more for holes, were 0.5 eV too low on average. About a fifth of the library was added after this comparison: most of its magnets, ordered alloys and semimetals, every crystal of over 24 atoms, and those with Pr, Nd or a noble gas. Eleven electron barriers with those metals, seven of them Cr's, were then 0.77 eV off, or 0.43 without Cr on BN, which was 2.2 eV too low. Three more were stopped unfinished.", "properties": {"electron barrier": {"bar": "missed, with an error in a change of substrate of 0.63 eV, against a bar of 0.40 and 1.31 for predicting no change", "least_change_taken_as_resolved": "0.65 eV"}, "hole barrier": {"bar": "missed, with an error in a change of substrate of 0.80 eV, against a bar of 0.40 and 1.71 for predicting no change", "least_change_taken_as_resolved": "0.8 eV"}}, "failed": {"a barrier's change between two metals on one substrate": "an error of 0.44 eV, against a bar of 0.40 and 0.38 for predicting no change", "work of separation": "an error in a change of 1.04 J/m², against a bar of 0.45 and 0.54 for predicting no change"}}, "known_limit": "Against measurements of liquid metals on crystals with a gap, this method's works of separation did worse than predicting no change. They are those of ideal, clean faces, and can be many times the measured ones, above all on diamond, SiC and nitrides. Our DFT code often warns that a k-mesh, which is shifted off Γ, lacks the crystal's symmetry. For 107 bulk crystals with that warning, the HSE06 gaps were within 0.1 eV of VASP's. Its effect on the slabs is untested.", "warnings": ["Only those faces of Ti₅Si₄ that have small cells were tried, so it may have one of lower energy.", "Nothing tests how far the two crystals would react in time, or whether this interface could be grown. Other faces, endings or oxygen contents can give very different values."], "caution": "Some of these results are doubtful; see the notes after them.", "substrate": {"formula": "ThNiSn", "space_group": "F-43m", "lattice_lengths_A": [6.542, 6.542, 6.542], "face": "(100)", "cells_in_the_ending": 2, "outer_planes_before_relaxing": "Ni, Th₂Sn₂ at 1.6 Å", "on_the_relaxed_bare_face": "each element's outermost atom lies at a depth of 0.0 Å for Ni, 1.0 Å for Sn and 1.0 Å for Th", "hse06_gap_eV": 0.23, "r2scan_rvv10_gap_without_spin_orbit_coupling_eV": 0.43, "spin_orbit_coupling_included": true, "bare_ionisation_energy_eV": 4.01, "bare_electron_affinity_eV": 3.78}, "film": {"formula": "Ti5Si4", "space_group": "P4_12_12", "lattice_lengths_A": [6.679, 6.679, 12.144], "face": "(001)", "cells_in_the_ending": 1, "outer_planes_before_relaxing": "Ti, Ti at 0.4 Å, Si₂ at 0.9 Å, Ti₂ at 1.5 Å", "on_the_relaxed_bare_face": "each element's outermost atom lies at a depth of 0.0 Å for Ti and 0.4 Å for Si", "note": "The lattice lengths are the unstrained crystal's, and the bare levels the strained film's.", "bare_work_function_eV": 3.54}, "fit": "1 cell of Ti₅Si₄(001) on 2 of ThNiSn(100), with [010] along [001], in 42.8 Å² and 78 atoms; the film is strained by −2.0% and −2.0% in the plane and +1.1% along its normal", "values": {"electron_barrier_eV": 0.1, "hole_barrier_eV": 0.14, "work_of_separation_J_per_m2": 3.29, "shortest_distance_across_A": 2.33, "interface_dipole_eV": -0.34}, "standard_errors": {}, "definitions": {"electron_barrier_eV": "The substrate's conduction edge less the Fermi level.", "hole_barrier_eV": "The Fermi level less the substrate's valence edge.", "work_of_separation_J_per_m2": "The energy to part the interface into two relaxed slabs, with the film still strained.", "shortest_distance_across_A": "The shortest distance between an atom of the substrate and one of the film.", "interface_dipole_eV": "How far joining raises the film's levels against the substrate's, from where a common vacuum level puts them."}, "search": ["the learned potential PET-MAD, with D3's dispersion, relaxed 48 placings of 3 pairs of endings, and has a work of separation of 3.33 J/m² for this one", "ThNiSn(100) is made neutral by a partly filled outer plane, and ends, before relaxing and in 2 cells of its face, in Ni, Th₂Sn₂ at 1.6 Å", "Ti₅Si₄ ends, before relaxing and in one cell of its face, in Ti, Ti at 0.4 Å, Si₂ at 0.9 Å, Ti₂ at 1.5 Å", "Ti₅Si₄ is chiral, and the search may have laid it in either hand"], "other_endings": ["in the same DFT with Ti₅Si₄ ending in Si, Ti at 0.4 Å, Ti at 0.8 Å, Ti at 1.2 Å (the cut goes through a plane of Si₂, and leaves it partly filled, with Si), which ranks 0.38 J/m² behind: electron barrier −0.05 eV, hole barrier 0.28 eV, dipole +0.28 eV and work of separation 3.05 J/m², with a bare work function of 4.02 eV for Ti₅Si₄ and Si–Ni nearest across (its joined cell's furthest atom, of Sn, moved 0.29 Å; less sure, for charge in r²SCAN's own bands, a negative barrier and states deep in a bare slab's gap)", "in the same DFT with Ti₅Si₄ ending in Ti, Si₂ at 0.5 Å, Ti₂ at 1.1 Å, Si₂ at 1.8 Å, which ranks 0.47 J/m² behind: electron barrier 0.14 eV, hole barrier 0.09 eV, dipole +0.49 eV and work of separation 2.82 J/m², with a bare work function of 4.41 eV for Ti₅Si₄ and Si–Ni nearest across (its joined cell's furthest atom, of Ni, moved 1.13 Å; less sure, for a field in a slab and states deep in a bare slab's gap)"], "bonding": "shortest distance across 2.33 Å (Si–Ni, the film's atom first); contacts within 1.17 times their covalent radii and 0.7 Å of both atoms' shortest: Si–Ni 7.0 per nm² at 2.33–2.37 Å, Ti–Sn 7.0 per nm² at 2.76–3.23 Å, Ti–Ni 9.3 per nm² at 2.79–3.01 Å, Ti–Th 9.3 per nm² at 3.19–3.43 Å", "structure": {"cell_A": [[4.626, 4.626, 0.0], [-4.626, 4.626, 0.0], [0.0, 0.0, 48.0]], "symbols": "Ni Th Sn Th Sn Ni Ni Th Sn Th Sn Ni Ni Th Sn Th Sn Ni Ni Th Sn Th Sn Ni Ni Th Sn Th Sn Ni Ni Th Sn Th Sn Ni Ni Th Sn Th Sn Ni Ti Si Si Ti Ti Si Si Ti Ti Ti Si Si Ti Ti Si Si Ti Ti Ti Si Si Ti Ti Si Si Ti Ti Ti Si Si Ti Ti Si Si Ti Ti", "substrate_atoms": 42, "positions_from_the_learned_potential_A": [[-2.31, 4.62, 6.84], [4.59, 4.63, 7.99], [2.31, 6.94, 7.91], [0.04, 4.63, 7.99], [2.31, 2.32, 7.91], [0.0, 6.94, 9.58], [0.0, 2.32, 9.58], [-2.31, 6.94, 11.21], [0.01, 4.62, 11.23], [2.31, 6.94, 11.21], [4.62, 4.63, 11.23], [-2.31, 4.63, 12.84], [2.31, 4.63, 12.84], [0.0, 0.0, 14.47], [2.31, 6.94, 14.47], [0.0, 4.63, 14.47], [2.31, 2.31, 14.47], [0.0, 6.94, 16.11], [0.0, 2.31, 16.11], [2.31, 2.31, 17.75], [0.0, 4.63, 17.75], [-2.31, 2.31, 17.75], [0.0, 0.0, 17.75], [-2.31, 4.63, 19.38], [2.31, 4.63, 19.38], [-4.63, 4.63, 21.02], [-2.31, 2.31, 21.02], [0.0, 4.63, 21.02], [2.31, 2.31, 21.02], [-0.0, 6.94, 22.65], [-0.0, 2.31, 22.65], [-2.31, 6.93, 24.27], [-0.0, 4.61, 24.33], [2.31, 6.93, 24.26], [-0.0, 0.0, 24.33], [-2.33, 4.62, 25.89], [2.3, 4.62, 25.9], [-0.06, 0.29, 27.66], [2.02, 6.93, 27.41], [-0.08, 4.31, 27.65], [-2.07, 6.94, 27.44], [-1.34, 2.27, 29.78], [-1.37, 2.26, 41.06], [-1.33, 4.83, 41.16], [3.27, 4.35, 40.78], [-3.62, 4.56, 40.28], [0.93, 4.58, 40.21], [0.58, 2.27, 39.54], [1.35, 6.91, 39.47], [-1.34, 6.88, 39.21], [-1.34, 3.85, 38.7], [3.28, 5.5, 38.25], [-3.18, 5.46, 37.91], [0.52, 5.47, 37.79], [0.91, 3.16, 37.17], [0.95, 7.82, 37.13], [3.26, 3.56, 36.57], [-1.36, 2.69, 36.4], [-1.35, 5.44, 36.04], [0.23, 0.81, 35.64], [1.85, 5.44, 35.24], [1.84, 2.68, 34.85], [-2.78, 3.56, 34.7], [-0.46, 7.81, 34.15], [-0.43, 3.17, 34.1], [-0.04, 5.47, 33.48], [3.67, 5.46, 33.37], [-2.8, 5.47, 33.0], [1.84, 3.88, 32.55], [1.8, 6.89, 32.15], [-0.91, 6.9, 31.81], [-0.06, 2.27, 31.75], [-0.41, 4.57, 31.04], [4.22, 4.54, 31.02], [-2.72, 4.16, 30.17], [1.91, 4.99, 30.09], [1.84, 2.21, 30.13], [0.23, 6.89, 29.53]], "relaxed_positions_A": [[-2.31, 4.62, 6.84], [4.59, 4.63, 7.99], [2.31, 6.94, 7.91], [0.04, 4.63, 7.99], [2.31, 2.32, 7.91], [0.0, 6.94, 9.58], [0.0, 2.32, 9.58], [-2.31, 6.94, 11.21], [0.01, 4.62, 11.23], [2.31, 6.94, 11.21], [4.62, 4.63, 11.23], [-2.31, 4.63, 12.84], [2.31, 4.63, 12.84], [0.0, 0.0, 14.47], [2.31, 6.94, 14.47], [0.0, 4.63, 14.47], [2.31, 2.31, 14.47], [0.0, 6.94, 16.11], [0.0, 2.31, 16.11], [2.31, 2.31, 17.75], [0.0, 4.63, 17.75], [-2.31, 2.31, 17.75], [0.0, 0.0, 17.75], [-2.31, 4.63, 19.38], [2.31, 4.63, 19.38], [-4.63, 4.63, 21.02], [-2.31, 2.31, 21.02], [0.0, 4.63, 21.02], [2.31, 2.31, 21.02], [0.0, 6.94, 22.65], [0.0, 2.31, 22.65], [-2.32, 6.93, 24.25], [-0.01, 4.62, 24.33], [2.32, 6.93, 24.25], [-0.01, -0.01, 24.34], [-2.34, 4.63, 25.9], [2.28, 4.6, 25.9], [-0.06, 0.22, 27.68], [2.09, 6.93, 27.41], [-0.06, 4.37, 27.66], [-2.13, 6.93, 27.41], [-1.35, 2.27, 29.8], [-1.36, 2.28, 41.1], [-1.33, 4.85, 41.19], [3.28, 4.37, 40.82], [-3.61, 4.58, 40.31], [0.93, 4.6, 40.25], [0.58, 2.29, 39.57], [1.36, 6.92, 39.51], [-1.33, 6.89, 39.25], [-1.34, 3.87, 38.73], [3.29, 5.52, 38.28], [-3.17, 5.47, 37.95], [0.52, 5.49, 37.83], [0.92, 3.18, 37.21], [0.95, 7.83, 37.16], [3.26, 3.57, 36.61], [-1.35, 2.7, 36.44], [-1.35, 5.45, 36.07], [0.24, 0.83, 35.68], [1.85, 5.46, 35.28], [1.85, 2.69, 34.89], [-2.77, 3.59, 34.74], [-0.45, 7.82, 34.18], [-0.43, 3.17, 34.11], [-0.02, 5.48, 33.52], [3.68, 5.47, 33.39], [-2.78, 5.49, 33.02], [1.84, 3.88, 32.59], [1.82, 6.91, 32.18], [-0.88, 6.9, 31.84], [-0.05, 2.28, 31.73], [-0.4, 4.59, 31.06], [4.23, 4.54, 31.05], [-2.7, 4.18, 30.21], [1.92, 4.99, 30.13], [1.9, 2.26, 30.11], [0.27, 6.9, 29.58]], "largest_force_eV_per_A": 0.015}, "notes_on_the_results": {"warnings": ["The slab of ThNiSn carries a field, by which its levels are put 0.13 eV higher at the interface than in its middle. The values are less sure for that.", "Alone, the slab of ThNiSn has states deep in its gap, as a face that isn't fully reconstructed does. Its bare levels, the dipole and the work may therefore be far from a real surface's, and so may the line-up where the crystals hardly bond.", "The joined cell has rearranged, moving an atom of Ni in ThNiSn by 1.5 Å, and another search could end elsewhere."]}, "run_times": ["structure search with the learned potential PET-MAD and D3 (78 atoms): 242 s on 16 vCPUs (AMD EPYC).", "r²SCAN+rVV10 potentials and edges of a bulk crystal in our DFT code (3 atoms): 6 s on 16 vCPUs (AMD EPYC).", "HSE06 band edges of a bulk crystal in our DFT code (3 atoms): 14 s on 16 vCPUs (AMD EPYC).", "r²SCAN+rVV10 relaxation of a slab in our DFT code, 7 runs (36 to 78 atoms): 57 to 482 s each on 16 vCPUs (AMD EPYC, Intel Xeon).", "r²SCAN+rVV10 single point of a slab in our DFT code, 7 runs (36 to 78 atoms): 41 to 467 s each on 16 vCPUs (Intel Xeon)."]}